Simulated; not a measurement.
{"formula": "Fr4PtO4", "space_group": "I4/m", "property": "orbital make-up of the electronic states", "method": {"name": "r²SCAN+rVV10, with Löwdin's projections of the states", "program": "our DFT code", "known_error": "In our tests on 61 crystals, our DFT code and VASP agreed within 0.05 eV on a centre and 1 point on a share nine times in ten, but another choice of orbitals often changes a share by 10 to 60% of itself, and typically moves a centre by 0.1 eV, or by 0.3 for an early metal's d and 0.7 for a metal's p."}, "notes": ["Our DFT code projects the states on free atoms' orbitals, made orthogonal by Löwdin's method, and our own script averages over energy, so counts and shares are approximate.", "A shell's centre is the mean energy of the middle 80% of its filled states, over all its element's atoms, and its marks are the means around their 10% and 90% points. Its count includes its share of the bonds, so a formally empty shell has one too.", "What a shell has below the lowest energy that is counted, as in the 2s bands of N, O and F, is left out, so its count can be short.", "Energies are from the Fermi level, and states are counted down to −12 eV. A shell may have gaps between its marks, so its centre is a mean and needn't be a level. Weight in a distant band can pull a mark far out, and the centre too.", "Densities of states are of both spins, and are converged to about 5%, except beside narrow peaks and in dips. Those at the Fermi level are averaged over about 0.1 eV, so beside a steep edge they take in its tail.", "The empty d shell of Fr isn't projected on, though those of Ca, Sr and Ba are. So the other atoms' figures take in part of that weight, and can read up to about a fifth higher than they would beside one of those three.", "The rest of the states lies in shells that aren't named, such as most elements' outer s, or in no orbital, as between the atoms. Most metals' empty p shells aren't projected on, so their neighbours' counts and shares take in part of that weight.", "These states are calculated without spin–orbit coupling, which would split Pt 5d.", "The remaining notes are on the crystal's structure and ground state.", "Nearly all the compounds of Fr from which the hull is built are copies of like elements' compounds, so a missing competing phase is likelier than usual.", "Without a U, r²SCAN+rVV10 can turn an insulating oxide or halide with moments into a metal.", "The magnetic orders were compared without spin–orbit coupling, which is strong on Pt, and can change which is lowest.", "r²SCAN+rVV10 can give a metal moments that are too large, or that the real one lacks, and can choose the wrong order."], "caution": "The crystal's structure or ground state is in some doubt; see the notes after the results.", "values": {"filled_shells": {"Pt 5d": {"electrons_per_atom": 7.7, "centre_eV": -4.07, "lower_mark_eV": -6.1, "upper_mark_eV": -0.7}, "O 2p": {"electrons_per_atom": 5.1, "centre_eV": -2.81, "lower_mark_eV": -6.0, "upper_mark_eV": -0.9}}, "states_at_the_fermi_level_per_eV_per_atom": 0.36, "mean_states_per_eV_per_atom_in_ranges_from_the_fermi_level": {"−1.5 to 0 eV": 0.43, "−0.3 to 0 eV": 0.37, "0 to 0.3 eV": 0.35, "0 to 1.5 eV": 0.15}, "shares_at_the_fermi_level_percent": {"O 2p": 59, "Pt 5d": 35, "the rest": 6}, "states_at_the_fermi_level_per_eV_per_atom_of_its_element": {"Pt 5d": 1.14, "O 2p": 0.48}}, "structure": {"cell": {"a": 8.778, "c": 5.918}, "sites": [["Fr", "8h", 0.2031, 0.3963, 0], ["Pt", "2a", 0, 0, 0], ["O", "8h", 0.068, 0.789, 0]], "relaxed_in": "r²SCAN+rVV10", "starting_structure": "a guess, made by putting other elements into another crystal's structure, with its cell estimated from like compounds, by learned potentials and a fit to DFT's volumes"}, "ground_state": {"method": "r²SCAN+rVV10", "program": "our DFT code", "energy_above_hull_meV_per_atom": 0, "magnetic_order": "ferromagnetic", "kind_of_order_is_decided_in_this_method": false}, "notes_on_the_results": {"notes": ["Within 1.5 eV of the Fermi level the density of states, per eV and atom and averaged over about 0.1 eV, is highest (0.73) at the lower end of that range. Within 1.5 eV of the Fermi level it is lowest (0.000) at +1.25 eV.", "The remaining notes are on the crystal's structure and ground state.", "The magnetic order is undecided, since the lowest states are too close to rank with confidence.", "The Pt ions lie on a symmetry axis and, by a rough count from the net moment, may have their d level partly filled. Uniform strains that split it led to no clearly lower state, but no run started from a Jahn–Teller distortion that alternates from ion to ion. So r²SCAN+rVV10 could have missed a gap that needs such a distortion, or an order of the orbitals or charges.", "Spin–orbit coupling takes the ground state's density of states at the Fermi level from 0.36 to 0.44 per eV per atom."]}, "run_times": {"this_property": ["Our DFT code, r²SCAN+rVV10 single point with density of states (9 atoms, 7×7×7 k-mesh, 14×14×14 k-mesh for the density of states, spin-polarised): 1.9 min on 16 vCPUs (Intel Xeon)."]}}